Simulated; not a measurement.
{"formula": "FrNa2NbSe4", "space_group": "I-42m", "property": "relaxed structure and formation energy", "method": {"name": "r²SCAN+rVV10", "program": "dft", "known_error": "On compounds with a large volume per atom in our tests, it missed measured formation enthalpies by 0.06 eV per atom and volumes by 1.7% on average."}, "notes": ["A learned potential took the relaxation's first steps, and DFT finished it. No distortion of lower symmetry was looked for, except any that an order of spins or orbitals brings, so the crystal may be unstable against one.", "The values with spin–orbit coupling rest on a further run, with no atom moved. All the others leave it out.", "The hull is built from a list of measured and predicted phases of these elements, in the same method. Most of those were relaxed by a learned potential and then loosely by DFT, which in a few left the potential's cell as it was.", "Our list of phases has no other structure of this formula, so none was compared.", "Nearly all the compounds of Fr from which the hull is built are copies of like elements' compounds, so a missing competing phase is likelier than usual.", "Francium has no stable isotope, so this crystal is radioactive.", "The gap in r²SCAN+rVV10 is typically 20 to 30% too narrow, by our tests."], "values": {"formation_energy_eV_per_atom": -1.185, "energy_above_hull_meV_per_atom": 34, "band_gap_eV": 2.02, "gap_is_direct": true, "least_direct_gap_eV": 2.02, "density_g_per_cm3": 4.25, "volume_Å3_per_atom": 33.13, "magnetic_order": "none", "formation_energy_with_spin_orbit_eV_per_atom": -1.186, "band_gap_with_spin_orbit_eV": 1.96, "least_direct_gap_with_spin_orbit_eV": 1.96, "dimensions_of_bonding": 3, "is_polar": false, "nearest_neighbours_Å": {"Nb–Se": 2.41, "Na–Se": 2.92, "Fr–Se": 3.66}, "neighbours": {"Fr": "8 Se (4 at 3.66 and 4 at 3.79 Å) [FrSe₈ triangular dodecahedron]", "Na": "4 Se at 2.92 Å [NaSe₄, with angles of 96 and 143°]", "Nb": "4 Se at 2.41 Å [NbSe₄ tetrahedron]", "Se": "1 Nb at 2.41 Å, 2 Na at 2.92 Å and 2 Fr at 3.66 and 3.79 Å"}, "lowest_mixture_of_other_formulas": [{"formula": "Na3NbSe4", "space_group": "C2/m", "share_of_atoms": 0.667, "formation_energy_eV_per_atom": -1.157, "structure_is_by_analogy": true}, {"formula": "Fr3NbSe4", "space_group": "Pnma", "share_of_atoms": 0.333, "formation_energy_eV_per_atom": -1.343, "structure_is_by_analogy": true}], "energy_above_that_mixture_meV_per_atom": 34}, "structure": {"cell": {"a": 7.569, "c": 9.253}, "sites": [["Fr", "2a", 0, 0, 0], ["Na", "4d", 0, 0.5, 0.25], ["Nb", "2b", 0, 0, 0.5], ["Se", "8i", 0.1836, 0.1836, 0.35]], "relaxed_in": "r²SCAN+rVV10", "before_relaxation": {"source": "a guess, made by putting other elements into another crystal's structure, with its cell estimated from like compounds, by learned potentials and a fit to DFT's volumes", "space_group": "I-42m", "cell": {"a": 7.631, "c": 9.336}, "sites": [["Fr", "2a", 0, 0, 0], ["Na", "4d", 0, 0.5, 0.25], ["Nb", "2b", 0, 0, 0.5], ["Se", "8i", 0.1837, 0.1837, 0.3512]]}}, "notes_on_the_results": {"notes": ["Through its 4 Se, Na shares corners with 4 Na (Na–Se–Na 133°) and 4 Nb. Through its 4 Se, Nb shares corners with 8 Na. That count leaves out Fr.", "The formation energy is relative to bcc Fr (a calculated form, as the solid has never been made), bcc Na, bcc Nb and trigonal Se.", "The relaxed crystal is itself among the listed phases, one built by analogy with a form of CsNa₂NbSe₄.", "No moments survive from a start with parallel spins.", "The band gap is direct, at the zone-boundary point k = (0, 0, 1). Here k is in the reciprocal axes of the conventional cell."]}, "run_times": {"relaxation_and_ground_state": ["The learned potential PET-MAD, first guess at the structure, which DFT may not use (8 atoms): 11 s on 4 vCPUs (AMD EPYC).", "r²SCAN+rVV10 single point, 3 runs (8 atoms): from 14 s (3×3×3 k-mesh) to 59 s (45 k-points, spin-polarised) on 4 vCPUs (AMD EPYC), summing to 99 s.", "r²SCAN+rVV10 relaxation (8 atoms, 45 k-points, 5 steps): 1.7 min on 4 vCPUs (AMD EPYC).", "r²SCAN+rVV10 single point with band energies, 3 runs (8 atoms, 45 k-points): from 22 s (bands at 15 k-points) to 26 s (bands at 37 k-points) on 4 vCPUs (AMD EPYC), summing to 71 s.", "r²SCAN+rVV10+SOC single point with band energies (8 atoms, 3×3×3 k-mesh, bands at 10 k-points): 28 s on 16 vCPUs (AMD EPYC).", "Together these used 26 vCPU-minutes."]}}